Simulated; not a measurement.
{"series": "Adsorption of compounds of Hf on Ru(0001), with a quarter layer of O in hcp hollows (2×2)", "what_changes": "the ligands", "about": "These values are gathered from the members' own records, and the series may have further members that aren't given here. A pair of members is compared in the methods that have both. The methods disagree on it if two put it in opposite orders, each by more than any stated margin, and it's otherwise too close to tell if one is within that margin. Signs are counted likewise. A percentage is null where the mean size is within the margin. Agreement between methods doesn't show that they're right.", "quantities": [{"quantity": "adsorption energy, in eV", "methods_and_checks": ["Plane-wave PAW DFT, with one adsorbate in a periodic slab's cell. A learned potential proposed the poses, r²SCAN+rVV10 relaxed the best, and the other functionals took its lowest structure, which they relaxed again on metals and left as it was elsewhere, so another form may be lower in them. Each value is for the lowest structure found in which the adsorbate stays whole, counted from the clean slab and the free adsorbate, and is negative for binding. A member that reacted in every start, or in effect in its lowest structure, is missing. Reactions weren't searched for and no barrier was calculated, so a member with no remark on a lower product may be only metastable too. Members can also differ in their cell, as each one's coverage shows, and unlike surfaces in their slab's thickness and in how fully they're ended."], "members": [{"member": "HfF4", "note": "1.0 per nm²; Hf bonded to the surface's O at 2.17 Å; its class is unchecked against measurements", "r²SCAN+rVV10": -1.58, "rev-vdW-DF2": -1.1, "vdW-DF2": -1.05}, {"member": "HfCl4", "note": "1.0 per nm²; Hf bonded to the surface's O at 2.01 Å; its class is unchecked against measurements", "r²SCAN+rVV10": -2.81, "rev-vdW-DF2": -2.34, "vdW-DF2": -1.65}, {"member": "HfBr4", "note": "1.0 per nm²; Hf bonded to the surface's O at 1.92 Å, with 1 Br–Hf bond much stretched, with 2 Ru–O bonds of the slab opened; its class is unchecked against measurements; its own record has a doubt", "r²SCAN+rVV10": -3.42, "rev-vdW-DF2": -2.99, "vdW-DF2": -1.66}, {"member": "HfI4", "note": "1.0 per nm²; Hf bonded to the surface's O at 1.92 Å, with 1 Hf–I bond much stretched, with 2 Ru–O bonds of the slab opened; its class is unchecked against measurements; its own record has a doubt", "r²SCAN+rVV10": -4.64, "rev-vdW-DF2": -4.2, "vdW-DF2": -2.42}, {"member": "Hf(OMe)4", "note": "1.0 per nm²; Hf bonded to the surface's Ru at 2.79 Å; counted from the monomer, though its vapour can be largely dimers; its class is unchecked against measurements", "r²SCAN+rVV10": -2.9, "rev-vdW-DF2": -2.41, "vdW-DF2": -1.82}, {"member": "HfCp2Cl2", "note": "1.0 per nm²; Hf bonded to the surface's O at 2.13 Å; its class is unchecked against measurements", "r²SCAN+rVV10": -2.36, "rev-vdW-DF2": -1.96, "vdW-DF2": -1.36}, {"member": "HfCp2Me2", "note": "1.0 per nm²; C bonded to the surface's Ru at 2.15 Å; the search also met a lower product of a reaction, at -2.64 eV in r²SCAN+rVV10; its class is unchecked against measurements", "r²SCAN+rVV10": -1.74, "rev-vdW-DF2": -1.51, "vdW-DF2": -0.93}, {"member": "Hf(OEt)4", "note": "0.6 per nm²; Hf bonded to the surface's Ru at 2.79 Å; counted from the monomer, though its vapour can be largely dimers; its class is unchecked against measurements", "r²SCAN+rVV10": -3.24, "rev-vdW-DF2": -2.65, "vdW-DF2": -2.01}, {"member": "Hf(MeCp)2Me(OMe)", "note": "0.6 per nm²; Hf bonded to the surface's O at 2.20 Å; the search also met a lower product of a reaction, at -2.83 eV in r²SCAN+rVV10; its class is unchecked against measurements", "r²SCAN+rVV10": -1.99, "rev-vdW-DF2": -1.42, "vdW-DF2": -0.79}, {"member": "Hf(NMe2)4", "note": "1.0 per nm²; Hf bonded to the surface's O at 2.17 Å; its class is unchecked against measurements", "r²SCAN+rVV10": -3.23, "rev-vdW-DF2": -2.67, "vdW-DF2": -1.83}, {"member": "HfCp(NMe2)3", "note": "1.0 per nm²; Hf bonded to the surface's O at 2.16 Å; its class is unchecked against measurements", "r²SCAN+rVV10": -2.33, "rev-vdW-DF2": -1.76, "vdW-DF2": -1.01}, {"member": "Hf(OiPr)4", "note": "0.6 per nm²; Hf bonded to the surface's Ru at 2.78 Å; counted from the monomer, though its vapour can be largely dimers; its class is unchecked against measurements", "r²SCAN+rVV10": -3.33, "rev-vdW-DF2": -2.66, "vdW-DF2": -1.93}, {"member": "Hf(NEtMe)4", "note": "0.6 per nm²; Hf bonded to the surface's O at 2.10 Å; its class is unchecked against measurements", "r²SCAN+rVV10": -2.96, "rev-vdW-DF2": -2.28, "vdW-DF2": -1.6}, {"member": "Hf(OtBu)4", "note": "0.6 per nm²; Hf bonded to the surface's O at 2.17 Å, with 1 Hf–O bond much stretched, with 1 Ru–O bond of the slab opened; its class is unchecked against measurements; its own record has a doubt", "r²SCAN+rVV10": -2.3, "rev-vdW-DF2": -1.56}, {"member": "Hf(NEt2)4", "note": "0.6 per nm²; Hf bonded to the surface's O at 2.28 Å; its class is unchecked against measurements", "r²SCAN+rVV10": -3.16, "rev-vdW-DF2": -2.59, "vdW-DF2": -1.83}], "agreement": {"margin": 0.05, "all methods": {"on_each_member's_sign": {"agree": 15, "disagree": 0}, "on_each_pair's_order": {"agree": 84, "disagree": 11, "too_close_to_tell": 10}}, "rev-vdW-DF2 against r²SCAN+rVV10": {"on_each_member's_sign": {"agree": 15, "disagree": 0}, "on_each_pair's_order": {"agree": 96, "disagree": 3, "too_close_to_tell": 6}, "mean_difference": 0.526, "mean_absolute_difference_as_percent_of_the_mean_size": 18.8, "mean_absolute_difference_in_changes_between_members_as_percent_of_their_mean_size": 16.4}, "vdW-DF2 against r²SCAN+rVV10": {"on_each_member's_sign": {"agree": 14, "disagree": 0}, "on_each_pair's_order": {"agree": 73, "disagree": 10, "too_close_to_tell": 8}, "mean_difference": 1.27, "mean_absolute_difference_as_percent_of_the_mean_size": 44.8, "mean_absolute_difference_in_changes_between_members_as_percent_of_their_mean_size": 48.4}}}]}